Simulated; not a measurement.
{"series": "The ideal strength of diamond-cubic Si in tension along [1 1 1], by its share of Ge on Si sites", "what_changes": "the guest's share, in an ordered cell", "about": "These values are gathered from the members' own records, and the series may have further members that aren't given here. A pair of members is compared in the methods that have both. The methods disagree on it if two put it in opposite orders, each by more than any stated margin, and it's otherwise too close to tell if one is within that margin. Signs are counted likewise. A percentage is null where the mean size is within the margin. Agreement between methods doesn't show that they're right.", "quantities": [{"quantity": "the peak stress, in GPa", "methods_and_checks": ["The ideal strength is the first peak of the true stress against the engineering strain, along a path that keeps the cell's periodicity and the symmetry that the load leaves. It is an upper bound for a crystal with no defects, and real ones usually fail far below it. But where a guest's first peak comes at under 65% of the strain of the pure host's, its path is followed on, and a clearly higher peak is given in its place, unless the cell keeps a strain of over 5% along the load, or a change in energy of over 0.2 eV, once it's unloaded from there. Each functional followed its own path in VASP 6.6.1 (a patched build), but any value of HSE06's is an estimate from a single point. Earlier instabilities were tested only in the pure host. Values of this sort haven't been checked against measurements."], "members": [{"member": "1 of 32 Si sites", "note": "HSE06's estimate is rough, since on its coarser k-mesh the same estimate of r²SCAN's own stress is 10% off.", "r2SCAN": 21.1, "PBEsol": 20.0, "RPBE": 18.1, "HSE06": 22.0}, {"member": "1 of 16 Si sites", "note": "HSE06's estimate is rough, since on its coarser k-mesh the same estimate of r²SCAN's own stress is 10% off.", "r2SCAN": 20.9, "PBEsol": 19.8, "RPBE": 17.8, "HSE06": 21.7}, {"member": "1 of 8 Si sites", "note": "HSE06's estimate is rough, since on its coarser k-mesh the same estimate of r²SCAN's own stress is 9% off.", "r2SCAN": 20.5, "PBEsol": 19.5, "RPBE": 17.4, "HSE06": 21.6}, {"member": "1 of 2 Si sites", "r2SCAN": 17.9, "PBEsol": 16.9, "RPBE": 14.4, "HSE06": 18.9}], "agreement": {"margin": 0.2, "all methods": {"on_each_member's_sign": {"agree": 4, "disagree": 0}, "on_each_pair's_order": {"agree": 4, "disagree": 0, "too_close_to_tell": 2}}, "PBEsol against r2SCAN": {"on_each_member's_sign": {"agree": 4, "disagree": 0}, "on_each_pair's_order": {"agree": 5, "disagree": 0, "too_close_to_tell": 1}, "mean_difference": -1.05, "mean_absolute_difference_as_percent_of_the_mean_size": 5.2, "mean_absolute_difference_in_changes_between_members_as_percent_of_their_mean_size": 4.0}, "RPBE against r2SCAN": {"on_each_member's_sign": {"agree": 4, "disagree": 0}, "on_each_pair's_order": {"agree": 5, "disagree": 0, "too_close_to_tell": 1}, "mean_difference": -3.17, "mean_absolute_difference_as_percent_of_the_mean_size": 15.8, "mean_absolute_difference_in_changes_between_members_as_percent_of_their_mean_size": 15.0}, "HSE06 against r2SCAN": {"on_each_member's_sign": {"agree": 4, "disagree": 0}, "on_each_pair's_order": {"agree": 4, "disagree": 0, "too_close_to_tell": 2}, "mean_difference": 0.95, "mean_absolute_difference_as_percent_of_the_mean_size": 4.7, "mean_absolute_difference_in_changes_between_members_as_percent_of_their_mean_size": 10.0}}}, {"quantity": "the peak stress's change from the pure host's, in per cent", "methods_and_checks": ["The ideal strength is the first peak of the true stress against the engineering strain, along a path that keeps the cell's periodicity and the symmetry that the load leaves. It is an upper bound for a crystal with no defects, and real ones usually fail far below it. But where a guest's first peak comes at under 65% of the strain of the pure host's, its path is followed on, and a clearly higher peak is given in its place, unless the cell keeps a strain of over 5% along the load, or a change in energy of over 0.2 eV, once it's unloaded from there. Each functional followed its own path in VASP 6.6.1 (a patched build), but any value of HSE06's is an estimate from a single point. Earlier instabilities were tested only in the pure host. Values of this sort haven't been checked against measurements."], "members": [{"member": "1 of 32 Si sites", "note": "HSE06's estimate is rough, since on its coarser k-mesh the same estimate of r²SCAN's own stress is 10% off.", "r2SCAN": -1.2, "PBEsol": -1.0, "RPBE": -1.4}, {"member": "1 of 16 Si sites", "note": "HSE06's estimate is rough, since on its coarser k-mesh the same estimate of r²SCAN's own stress is 10% off.", "r2SCAN": -2.3, "PBEsol": -2.0, "RPBE": -2.9}, {"member": "1 of 8 Si sites", "note": "HSE06's estimate is rough, since on its coarser k-mesh the same estimate of r²SCAN's own stress is 9% off.", "r2SCAN": -4.1, "PBEsol": -3.4, "RPBE": -5.5}, {"member": "1 of 2 Si sites", "r2SCAN": -16.1, "PBEsol": -16.3, "RPBE": -21.4}], "agreement": {"margin": 2.0, "all methods": {"on_each_member's_sign": {"agree": 2, "disagree": 0, "too_close_to_tell": 2}, "on_each_pair's_order": {"agree": 4, "disagree": 0, "too_close_to_tell": 2}}, "PBEsol against r2SCAN": {"on_each_member's_sign": {"agree": 2, "disagree": 0, "too_close_to_tell": 2}, "on_each_pair's_order": {"agree": 4, "disagree": 0, "too_close_to_tell": 2}, "mean_difference": 0.25, "mean_absolute_difference_as_percent_of_the_mean_size": 5.9, "mean_absolute_difference_in_changes_between_members_as_percent_of_their_mean_size": 6.0}, "RPBE against r2SCAN": {"on_each_member's_sign": {"agree": 3, "disagree": 0, "too_close_to_tell": 1}, "on_each_pair's_order": {"agree": 4, "disagree": 0, "too_close_to_tell": 2}, "mean_difference": -1.87, "mean_absolute_difference_as_percent_of_the_mean_size": 31.6, "mean_absolute_difference_in_changes_between_members_as_percent_of_their_mean_size": 34.6}}}]}